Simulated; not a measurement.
{"title": "Diffusion of Cu through Ti₂N, as an interstitial", "series": ["Cu in conducting nitrides, between the sites", "Guests in Ti₂N, between the sites"], "method": "Plane-wave PAW DFT in our DFT code, in a neutral periodic cell of the ideal crystal, of fixed size, at 0 K, with no zero-point energy or spin–orbit coupling. The learned potential PET-MAD-S 1.6 proposed starting structures, and gives none of the values. r²SCAN relaxed them with quicker settings: a 2×2×2 k-mesh, a smearing of 0.2 eV, coarser grids, larger cores for a host's late metals, and plane waves that fade out around 390 eV. r²SCAN's energies are single points at those structures, on a 6×6×6 mesh (interpolated from a coarser one) with that cutoff at 510 eV and a search for lower electronic and magnetic states, and are extrapolated from a smearing of 0.1 eV to none. PBEsol, RPBE and optB86b-vdW gave single points on the coarse mesh, with spin only where r²SCAN has moments and with those structures stretched to each one's own lattice, and take r²SCAN's correction for the mesh. HSE06 did likewise at r²SCAN's lattice, for r²SCAN's lowest form and highest saddle alone, though a hybrid on so coarse a mesh is unreliable in a conductor.", "search": "The potential found 13 forms and tried 58 paths between them. r²SCAN then made 13 relaxations, screened the saddles that could matter by single points, and made 5 climbing-image elastic bands, from bent starts. No saddle's vibrations were calculated. The search lets the guest push out a host atom that stays near, but adds no other defect to the ideal crystal. This is diffusion through the perfect lattice, while in a real film grain boundaries are often much faster.", "definitions": "The migration barrier is the highest saddle of the lowest path found on which the guest can travel without end, over the defect's lowest form. The highest saddle over the guest's own element is the solution energy plus the barrier. The guest comes from face-centred cubic Cu. A relaxation volume is by how much the defect would swell the crystal at a fixed shape (which the bulk modulus also assumes), and directions are on the conventional cell's three axes.", "known_errors": "Interstitials' barriers in compounds haven't been checked against measurements. In tests, a final mesh 1.6 times as dense moved 9 barriers by 0.01 eV on average (0.4% of their size, and 0.03 eV at most), and 21 vacancies' formation energies by 0.03 eV on average (1.4% of their size, and 0.13 eV at most). Cells of twice the size moved 14 barriers by 0.09 eV on average (3.0% of their size, and 0.39 eV at most), and 12 vacancies' formation energies by 0.07 eV on average (2.3% of their size, and 0.29 eV at most). VASP in our DFT code's place moved 7 barriers by 0.01 eV on average (0.3% of their size, and 0.02 eV at most), and 4 vacancies' formation energies by 0.01 eV on average (0.3% of their size, and 0.02 eV at most). The search can miss a lower path or form. Of 53 routes that a test searched again, twice as hard and with other potentials, 4 ended with a saddle or a resting form over 0.1 eV lower, and 2 with one that much higher, by up to 23% of the barrier. ", "host": {"name": "Ti₂N", "structure": "anti-rutile", "space_group": "P4_2/mnm (136)", "r²SCAN lattice constants, Å": [4.935, 4.935, 3.023], "r²SCAN bulk modulus, GPa": 217, "supercell": "96 sites, at least 11.57 Å from their images", "formation energy, eV per atom": {"r²SCAN": -1.47, "PBEsol": -1.47, "RPBE": -1.18, "optB86b-vdW": -1.45}, "r²SCAN chemical potentials, in eV from the pure elements'": {"Ti-rich": {"Ti": 0.0, "N": -4.4}, "N-rich": {"Ti": -2.2, "N": 0.0}}}, "values": {"migration barrier, eV": {"r²SCAN": 0.32, "PBEsol": 0.33, "RPBE": 0.31, "optB86b-vdW": 0.32, "HSE06": 0.32}, "solution energy, eV": {"r²SCAN": 3.39, "PBEsol": 3.28, "RPBE": 3.33, "optB86b-vdW": 3.15}, "highest saddle over the guest's own element, eV": {"r²SCAN": 3.71, "PBEsol": 3.61, "RPBE": 3.63, "optB86b-vdW": 3.46}, "directions": "That barrier is for travel along [0 0 1] or any equivalent.", "migration barrier in all three dimensions, eV": {"r²SCAN": 2.79, "PBEsol": 2.88, "RPBE": 2.54, "optB86b-vdW": 2.77}, "agreement": "r²SCAN, PBEsol, RPBE and optB86b-vdW put the migration barrier from 0.31 to 0.33 eV, a spread of 6% of r²SCAN's value."}, "rates": {"about": "Each is log₁₀ of a rate in s⁻¹, as ν exp(−E/kT) with that functional's energy. ν is 3.3 THz, the frequency in a sine-shaped well of the limiting hop's r²SCAN height, length and mass. That leaves out the entropy and the number of equivalent hops, which can add two or more decades, and an error of 0.1 eV is 0.75 decades at 400 °C.", "one interstitial's passages over the highest saddle": {"100 °C": {"r²SCAN": 8.2, "PBEsol": 8.0, "RPBE": 8.4, "optB86b-vdW": 8.3}, "400 °C": {"r²SCAN": 10.1, "PBEsol": 10.0, "RPBE": 10.2, "optB86b-vdW": 10.2}, "800 °C": {"r²SCAN": 11.0, "PBEsol": 11.0, "RPBE": 11.1, "optB86b-vdW": 11.0}}}, "the lowest form, in r²SCAN": {"form": "The guest lies off the sites, 1.93 Å from the nearest.", "guest's nearest atoms' distances, Å": {"Ti": [2.25, 2.25, 2.25, 2.25, 2.82, 2.82, 2.82, 2.82], "N": [2.64, 2.64, 2.64, 2.64]}, "guest's moment, μB": 0.0, "relaxation volume, Å³": 10.1, "atoms around the guest (x y z from it, Å)": "Ti -1.21 -1.71 -0.81; Ti 1.71 -1.21 0.81; Ti 1.21 1.71 -0.81; Ti -1.71 1.21 0.81; N 2.53 0.00 -0.75; N 0.00 2.54 0.75; N 0.00 -2.54 0.75; N -2.54 0.00 -0.75; Ti 1.43 -0.97 -2.22; Ti 0.97 1.43 2.23; Ti -0.97 -1.43 2.23; Ti -1.43 0.97 -2.23; N 2.49 -0.01 2.28; N -0.01 -2.49 -2.28; N 0.01 2.49 -2.28; N -2.49 0.01 2.28"}, "the highest saddle, in r²SCAN": {"on a hop in which": "the guest moves 1.51 Å", "guest's nearest atoms' distances, Å": {"Ti": [2.19, 2.19, 2.42, 2.42, 2.44, 2.44], "N": [2.49, 2.55]}, "guest's moment, μB": 0.0, "relaxation volume, Å³": 10.6, "atoms around the guest (x y z from it, Å)": "Ti -1.24 1.80 0.00; Ti 1.29 -1.77 0.00; Ti -1.52 -1.08 1.54; Ti -1.52 -1.08 -1.54; Ti 1.56 1.09 1.53; Ti 1.56 1.09 -1.53; N -2.49 0.02 0.00; N 2.55 0.00 0.00; N 0.05 -2.52 1.51; N 0.05 -2.52 -1.51; N 0.00 2.53 1.51; N 0.00 2.53 -1.51; Ti -0.99 1.50 3.00; Ti -0.99 1.50 -3.00"}, "path": {"about": "Energies here are r²SCAN's with the quicker settings, over form A, which is the lowest with the final ones. These hops can be repeated without end, and each round advances the guest by 1.51 Å along [0 0 1] on average.", "forms": {"A": {"energy, eV": 0.0, "form": "The guest lies off the sites, 1.93 Å from the nearest."}}, "hops": [{"from": "A", "to": "A", "in which": "the guest moves 1.51 Å", "top, eV": 0.32}]}, "run_times": ["r²SCAN relaxation of the perfect supercell, in our DFT code (96 atoms): 59 s on 16 vCPUs (AMD EPYC).", "r²SCAN single points at the full cutoff, on the fine mesh with a search for lower electronic states, and on the coarse mesh, in our DFT code, 5 runs (96 to 97 atoms): 720 to 1,086 s each on 16 vCPUs (AMD EPYC, Intel Xeon).", "single points in PBEsol, RPBE, optB86b-vdW, in our DFT code, 2 runs (96 to 97 atoms): 85 to 595 s each on 8 vCPUs (AMD EPYC).", "relaxations of a reference crystal or molecule in each functional, in our DFT code, 8 runs (1 to 6 atoms): 6 to 43 s each on 8 vCPUs (AMD EPYC).", "a search for forms and paths with the learned potential PET-MAD-S 1.6, which only proposes structures (97 atoms): 846 s on 8 vCPUs (AMD EPYC).", "a stretch of the search for the lowest path, which is many r²SCAN relaxations and elastic bands, in our DFT code (97 atoms): 1,539 s on 16 vCPUs (AMD EPYC).", "single points in HSE06, in our DFT code (97 atoms): 40 s on one H200."]}